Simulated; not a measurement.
{"series": "Sb clusters on bare cubic TaN(100), distorted", "what_changes": "the number of atoms", "about": "These values are gathered from the members' own records, and the series may have further members that aren't given here. A pair of members is compared in the methods that have both. The methods disagree on it if two put it in opposite orders, each by more than any stated margin, and it's otherwise too close to tell if one is within that margin. Signs are counted likewise. A percentage is null where the mean size is within the margin. Agreement between methods doesn't show that they're right.", "quantities": [{"quantity": "binding of the last atom, against a lone adatom, in eV", "methods_and_checks": ["Slab DFT in our DFT code, on the lowest flat and heaped clusters that a search with learned potentials and DFT found. Each semilocal method relaxed those, and any hybrid's or VASP's values are single points. A positive binding is a gain. One that breaks or much stretches a bond of the slab counts as reacted, and is used only where no other was found, or where most clusters react. A cluster is heaped if an atom sits on top of others, or stands over 1.2 Å above one and clearly further from the slab, so an upright one counts. Any other is called flat, and can be tilted, puckered or even three-dimensional. Either may be a saddle. This method missed our own marks against measurements. In r²SCAN+rVV10, dimers' binding on metals had a median error of 47% (0.09 eV; always guessing the measured median gives 34%), too strong in 6 of 14, with the right sign in 10 of 11 changes over 0.1 eV. Lone atoms' binding, nearly all on metals, had a median error of 26% (0.53 eV; always guessing the measured median gives 15%), too strong in 21 of 26, with the right sign in 48 of 62 changes over 0.1 eV. Whether the flat cluster of six is the lower gave the observed wetting in 50 of 59 pairs, and wrongly said 'wets' in 9 and 'does not wet' in 0, while guessing that metals alone are wetted gets 50. No nitride, silica or passivated face was among these. The search can miss a form's lowest cluster, and the slab, its mesh or a sheet's cell can be too small. A search of twice the effort from another seed, on 25 random pairs whose surface mostly stays intact, ended over 0.1 eV lower for 8 of 129 structures and as much higher for 1 (by at most 1.2 eV, or 11% of that one's binding against free atoms). It found 6 forms that the first hadn't, and missed 3. With a denser mesh (and a metal one layer thicker) or a wider sheet, the binding per atom of 12 clusters of four against free atoms moved by at most 0.09 eV (2%). Heaped less flat moved by at most 0.11 eV (10% of its mean size), but for one case whose new search missed the lowest heap, by 2.0 eV."], "members": [{"member": "2 atoms", "note": "In r²SCAN+rVV10 and RPBE its lone adatom is another, from a wider search. Its own record lists doubts.", "PBEsol": 0.47, "r²SCAN+rVV10": 0.62, "RPBE": 0.74}, {"member": "3 atoms", "note": "In r²SCAN+rVV10 and RPBE its lone adatom is another, from a wider search. Its own record lists doubts.", "PBEsol": 0.42, "r²SCAN+rVV10": 0.32, "RPBE": 0.49}, {"member": "4 atoms", "note": "In r²SCAN+rVV10 and RPBE its lone adatom is another, from a wider search. Its own record lists doubts.", "PBEsol": 0.64, "r²SCAN+rVV10": 0.6, "RPBE": 0.78}, {"member": "5 atoms", "note": "In r²SCAN+rVV10 and RPBE its lone adatom is another, from a wider search. Its own record lists doubts.", "PBEsol": 0.03, "r²SCAN+rVV10": 0.12, "RPBE": 0.17}, {"member": "6 atoms", "note": "In r²SCAN+rVV10 and RPBE its lone adatom is another, from a wider search. Its own record lists doubts.", "PBEsol": 0.56, "r²SCAN+rVV10": 0.72, "RPBE": 0.76}], "agreement": {"margin": 0.05, "all methods": {"on_each_member's_sign": {"agree": 4, "disagree": 0, "too_close_to_tell": 1}, "on_each_pair's_order": {"agree": 6, "disagree": 1, "too_close_to_tell": 3}}, "r²SCAN+rVV10 against PBEsol": {"on_each_member's_sign": {"agree": 4, "disagree": 0, "too_close_to_tell": 1}, "on_each_pair's_order": {"agree": 7, "disagree": 1, "too_close_to_tell": 2}, "mean_difference": 0.052, "mean_absolute_difference_as_percent_of_the_mean_size": 25.5, "mean_absolute_difference_in_changes_between_members_as_percent_of_their_mean_size": 52.2}, "RPBE against PBEsol": {"on_each_member's_sign": {"agree": 4, "disagree": 0, "too_close_to_tell": 1}, "on_each_pair's_order": {"agree": 6, "disagree": 0, "too_close_to_tell": 4}, "mean_difference": 0.164, "mean_absolute_difference_as_percent_of_the_mean_size": 38.7, "mean_absolute_difference_in_changes_between_members_as_percent_of_their_mean_size": 33.8}}}, {"quantity": "heaped less flat, for the whole cluster (positive if flat is lower), in eV", "methods_and_checks": ["Slab DFT in our DFT code, on the lowest flat and heaped clusters that a search with learned potentials and DFT found. Each semilocal method relaxed those, and any hybrid's or VASP's values are single points. A positive binding is a gain. One that breaks or much stretches a bond of the slab counts as reacted, and is used only where no other was found, or where most clusters react. A cluster is heaped if an atom sits on top of others, or stands over 1.2 Å above one and clearly further from the slab, so an upright one counts. Any other is called flat, and can be tilted, puckered or even three-dimensional. Either may be a saddle. This method missed our own marks against measurements. In r²SCAN+rVV10, dimers' binding on metals had a median error of 47% (0.09 eV; always guessing the measured median gives 34%), too strong in 6 of 14, with the right sign in 10 of 11 changes over 0.1 eV. Lone atoms' binding, nearly all on metals, had a median error of 26% (0.53 eV; always guessing the measured median gives 15%), too strong in 21 of 26, with the right sign in 48 of 62 changes over 0.1 eV. Whether the flat cluster of six is the lower gave the observed wetting in 50 of 59 pairs, and wrongly said 'wets' in 9 and 'does not wet' in 0, while guessing that metals alone are wetted gets 50. No nitride, silica or passivated face was among these. The search can miss a form's lowest cluster, and the slab, its mesh or a sheet's cell can be too small. A search of twice the effort from another seed, on 25 random pairs whose surface mostly stays intact, ended over 0.1 eV lower for 8 of 129 structures and as much higher for 1 (by at most 1.2 eV, or 11% of that one's binding against free atoms). It found 6 forms that the first hadn't, and missed 3. With a denser mesh (and a metal one layer thicker) or a wider sheet, the binding per atom of 12 clusters of four against free atoms moved by at most 0.09 eV (2%). Heaped less flat moved by at most 0.11 eV (10% of its mean size), but for one case whose new search missed the lowest heap, by 2.0 eV."], "members": [{"member": "3 atoms", "note": "In r²SCAN+rVV10 and RPBE its lone adatom is another, from a wider search. Its own record lists doubts.", "PBEsol": 1.44, "r²SCAN+rVV10": 1.58, "RPBE": 1.31}, {"member": "4 atoms", "note": "In r²SCAN+rVV10 and RPBE its lone adatom is another, from a wider search. Its own record lists doubts.", "PBEsol": 0.96, "r²SCAN+rVV10": 0.97, "RPBE": 1.01}, {"member": "5 atoms", "note": "In r²SCAN+rVV10 and RPBE its lone adatom is another, from a wider search. Its own record lists doubts.", "PBEsol": 0.73, "r²SCAN+rVV10": 0.71, "RPBE": 0.69}, {"member": "6 atoms", "note": "In r²SCAN+rVV10 and RPBE its lone adatom is another, from a wider search. Its own record lists doubts.", "PBEsol": 0.78, "r²SCAN+rVV10": 1.0}], "agreement": {"margin": 0.05, "all methods": {"on_each_member's_sign": {"agree": 4, "disagree": 0}, "on_each_pair's_order": {"agree": 4, "disagree": 0, "too_close_to_tell": 2}}, "r²SCAN+rVV10 against PBEsol": {"on_each_member's_sign": {"agree": 4, "disagree": 0}, "on_each_pair's_order": {"agree": 4, "disagree": 0, "too_close_to_tell": 2}, "mean_difference": 0.0875, "mean_absolute_difference_as_percent_of_the_mean_size": 10.0, "mean_absolute_difference_in_changes_between_members_as_percent_of_their_mean_size": 36.8}, "RPBE against PBEsol": {"on_each_member's_sign": {"agree": 3, "disagree": 0}, "on_each_pair's_order": {"agree": 3, "disagree": 0}, "mean_difference": -0.04, "mean_absolute_difference_as_percent_of_the_mean_size": 7.0, "mean_absolute_difference_in_changes_between_members_as_percent_of_their_mean_size": 25.4}}}]}